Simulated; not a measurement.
{"formula": "Ba2Pd8P", "space_group": "Amm2", "property": "Bader charges", "method": {"name": "r²SCAN, with Bader's analysis of the density", "program": "our DFT code", "known_error": "In our tests on over 100 crystals, our DFT code's and VASP's mean charges of an element differed by 0.01 e in the median, and by about 0.3 e at most, in perchlorates, where our DFT code's match a calculation with all the electrons."}, "notes": ["Sites are numbered by element in the order of the structure's list, and are given only where an element's atoms differ by 0.05 e or more.", "A Bader charge is not an oxidation state: in a salt it's usually smaller, and in an alloy it also counts how the atoms share the space.", "Our own script averages the atoms' charges, and gives any maximum of the density on a bond between two like atoms of a non-metal or metalloid to those atoms.", "Electrons between the atoms, as in an electride, count as an atom's unless the density has a maximum there."], "structure": {"cell": {"a": 4.355, "b": 18.167, "c": 5.412}, "sites": [["Ba", "4d", 0, 0.1205, 0], ["Pd", "2a", 0, 0, 0.4948], ["Pd", "2b", 0.5, 0, 0.8711], ["Pd", "4d", 0, 0.2057, 0.4972], ["Pd", "4e", 0.5, 0.1116, 0.5015], ["Pd", "4e", 0.5, 0.2495, 0.2463], ["P", "2b", 0.5, 0, 0.308]], "relaxed_in": "r²SCAN", "starting_structure": "a guess, made by putting other elements into another crystal's structure, and relaxing or resizing it with learned potentials"}, "values": {"mean_charges_e": {"Ba": 1.29, "Pd": -0.31, "P": -0.14}, "charges_of_unlike_sites_e": {"Pd1": -0.22, "Pd2": -0.4, "Pd3": -0.3, "Pd4": -0.3, "Pd5": -0.32}, "mean_basin_volumes_Å3": {"Ba": 23.2, "Pd": 19.0, "P": 15.6}}, "ground_state": {"method": "r²SCAN", "program": "our DFT code", "energy_above_hull_meV_per_atom": 0, "magnetic_order": "none"}, "run_times": {"this_property": ["Our DFT code, r²SCAN single point with Bader charges (11 atoms, 432 k-points): 84 s on 4 vCPUs (AMD EPYC)."]}}